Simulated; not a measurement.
{"material": "F-43m YNiSb(110) on Pnma NdScO₃(100)", "family": "junctions of semiconductors and insulators", "design": {"substrate": "NdScO3", "film": "YNiSb", "fit": 1}, "method": "One abrupt interface between two stoichiometric slabs in vacuum, at 0 K, with the film strained to the substrate. Indices are on the axes of each space group's standard setting. Each crystal was relaxed beforehand in r²SCAN+rVV10 in VASP. The learned potential PET-MAD ranked its faces and endings, and with D3 chose the arrangement, and but for magnetic metals and some other magnets set the film's thinning and inner displacements and each slab's far face, which DFT holds as they are. r²SCAN+rVV10 in our DFT code (PAW, 480 eV, dipole correction) relaxed up to 6 Å on each side of the interface, and the same atoms of each slab alone, for up to three pairs of endings. The values are those of the pair with the highest work of separation less the cost of its two cuts, which is the potential's less what the bare slabs gain in DFT. Band edges are those of the unstrained bulk crystals in HSE06, plus any spin–orbit shift from r²SCAN in VASP, lined up by the atoms' potentials in each slab's middle, and followed to the interface along any field there.", "check_against_measurements": {"summary": "The valence offsets were compared with published measurements on 103 pairs, whatever face was measured, and the conduction offsets on 40, many of them derived from measured gaps. They were 0.91 and 0.93 eV off (root mean square). Half of the valence offsets were within 0.38 eV, but 19 missed by over 1 eV, and the worst by 3.9 eV. Sorted afterwards, those with a face that is said to be made neutral by a partly filled plane, or with a warning of a field, did no better than predicting no change, and those with a gap of over 6 eV were about 1.2 eV off. The work and the dipole are unchecked. About a fifth of the library was added after this comparison: most of its magnets, ordered alloys and semimetals, every crystal of over 24 atoms, and those with Pr, Nd or a noble gas.", "properties": {"valence offset": {"bar": "missed, with a mean error in a change of 0.92 eV, against a bar of 0.35 and 1.76 for predicting no change", "least_change_taken_as_resolved": "0.95 eV"}, "conduction offset": {"bar": "missed, with a mean error in a change of 0.70 eV, against a bar of 0.35 and 1.42 for predicting no change", "least_change_taken_as_resolved": "0.95 eV"}}}, "known_limit": "Our DFT code often warns that a k-mesh, which is shifted off Γ, lacks the crystal's symmetry. For 107 bulk crystals with that warning, the HSE06 gaps were within 0.1 eV of VASP's. Its effect on the slabs is untested.", "warnings": ["The 4f electrons of Nd are held in the core, as for a trivalent atom, by pslibrary's PAW files with an added f projector that was set by agreement with VASP.", "In real NdScO₃, 4f levels can lie inside this gap, which may then be narrower by half an eV or more, and neither code has them.", "Nothing tests how far the two crystals would react in time, or whether this interface could be grown. Other faces, endings or oxygen contents can give very different values."], "substrate": {"formula": "NdScO3", "space_group": "Pnma", "lattice_lengths_A": [5.796, 8.004, 5.571], "face": "(100)", "cells_in_the_ending": 1, "outer_planes_before_relaxing": "O₂, NdO at 0.9 Å, Sc₂O at 1.2 Å, Nd at 1.5 Å", "on_the_relaxed_bare_face": "each element's outermost atom lies at a depth of 0.0 Å for O, 0.7 Å for Nd and 0.9 Å for Sc", "hse06_gap_eV": 6.12, "r2scan_rvv10_gap_without_spin_orbit_coupling_eV": 4.91, "spin_orbit_coupling_included": true, "bare_ionisation_energy_eV": 7.08, "bare_electron_affinity_eV": 0.97}, "film": {"formula": "YNiSb", "space_group": "F-43m", "lattice_lengths_A": [6.312, 6.312, 6.312], "face": "(110)", "cells_in_the_ending": 1, "outer_planes_before_relaxing": "YNiSb, YNiSb at 2.2 Å", "on_the_relaxed_bare_face": "each element's outermost atom lies at a depth of 0.0 Å for Sb, 0.1 Å for Y and 0.3 Å for Ni", "note": "The lattice lengths are the unstrained crystal's, and the bare levels the strained film's.", "hse06_gap_eV": 0.4, "r2scan_rvv10_gap_without_spin_orbit_coupling_eV": 0.4, "spin_orbit_coupling_included": true, "bare_ionisation_energy_eV": 3.88, "bare_electron_affinity_eV": 3.48}, "fit": "3 cells of YNiSb(110) on 2 of NdScO₃(100), with [1-1-2] along [010], in 89.2 Å² and 230 atoms; the film is strained by +3.5% and +1.9% in the plane and −1.6% along its normal", "values": {"valence_offset_eV": 3.66, "conduction_offset_eV": -2.06, "work_of_separation_J_per_m2": 1.2, "shortest_distance_across_A": 2.05, "interface_dipole_eV": 0.46, "alignment": "straddling (type I), with the lower conduction edge in YNiSb and the higher valence edge in YNiSb"}, "standard_errors": {}, "definitions": {"valence_offset_eV": "The film's valence edge less the substrate's.", "conduction_offset_eV": "The film's conduction edge less the substrate's.", "work_of_separation_J_per_m2": "The energy to part the interface into two relaxed slabs, with the film still strained.", "shortest_distance_across_A": "The shortest distance between an atom of the substrate and one of the film.", "interface_dipole_eV": "How far joining raises the film's levels against the substrate's, from where a common vacuum level puts them."}, "search": ["the learned potential PET-MAD, with D3's dispersion, relaxed 32 placings, and has a work of separation of 1.28 J/m² for this one", "NdScO₃ ends, before relaxing and in one cell of its face, in O₂, NdO at 0.9 Å, Sc₂O at 1.2 Å, Nd at 1.5 Å", "YNiSb ends, before relaxing and in one cell of its face, in YNiSb, YNiSb at 2.2 Å", "the potential has no spin, and was given La in place of Nd"], "other_endings": [], "bonding": "shortest distance across 2.05 Å (Ni–O, the film's atom first); contacts within 1.17 times their covalent radii and 0.7 Å of both atoms' shortest: Ni–O 1.1 per nm² at 2.05 Å, Y–O 3.4 per nm² at 2.13–2.34 Å, Ni–Nd 1.1 per nm² at 3.01 Å, Ni–Sc 1.1 per nm² at 3.40 Å, Sb–Sc 2.2 per nm² at 3.42–3.48 Å, Sb–Nd 3.4 per nm² at 3.58–3.83 Å", "structure": {"cell_A": [[0.0, 8.004, 0.0], [-11.143, 0.0, 0.0], [0.0, 0.0, 56.0]], "symbols": "O O Nd O Sc Sc O Nd O O O O Nd O Sc Sc O Nd O O O O Nd O Sc Sc O Nd O O O O Nd O Sc Sc O Nd O O O O Nd O Sc Sc O Nd O O O O Nd O Sc Sc O Nd O O O O Nd O Sc Sc O Nd O O O O Nd O Sc Sc O Nd O O O O Nd O Sc Sc O Nd O O O O Nd O Sc Sc O Nd O O O O Nd O Sc Sc O Nd O O O O Nd O Sc Sc O Nd O O O O Nd O Sc Sc O Nd O O O O Nd O Sc Sc O Nd O O Y Ni Sb Y Ni Sb Y Ni Sb Y Ni Sb Y Ni Sb Y Ni Sb Y Ni Sb Y Ni Sb Y Ni Sb Y Ni Sb Y Ni Sb Y Ni Sb Y Ni Sb Y Ni Sb Y Ni Sb Y Ni Sb Y Ni Sb Y Ni Sb Y Ni Sb Y Ni Sb Y Ni Sb Y Ni Sb Y Ni Sb Y Ni Sb Y Ni Sb Y Ni Sb Y Ni Sb Y Ni Sb Y Ni Sb Y Ni Sb", "substrate_atoms": 140, "positions_from_the_learned_potential_A": [[-1.95, 3.89, 7.4], [-1.95, 0.12, 7.4], [-2.71, 6.01, 8.08], [-5.09, 2.0, 8.01], [-5.74, 0.1, 8.35], [-5.74, 3.91, 8.34], [-0.36, 6.0, 8.36], [-2.82, 2.01, 8.47], [-3.96, 4.39, 9.47], [-3.96, 7.61, 9.47], [-1.1, 3.61, 10.08], [-1.1, 0.39, 10.08], [-5.48, 6.0, 10.87], [-3.35, 2.0, 10.98], [-2.82, 0.02, 11.19], [-2.82, 3.99, 11.19], [-2.25, 6.0, 11.33], [-0.08, 2.0, 11.53], [-4.47, 4.46, 12.39], [-4.47, 7.55, 12.39], [-1.69, 3.54, 12.98], [-1.69, 0.46, 12.98], [-2.87, 6.0, 13.8], [-4.96, 2.0, 13.9], [-5.57, 0.0, 14.13], [-5.57, 4.0, 14.13], [-0.61, 6.0, 14.36], [-2.7, 2.0, 14.46], [-3.89, 4.46, 15.28], [-3.89, 7.55, 15.28], [-1.1, 3.54, 15.87], [-1.1, 0.46, 15.87], [-5.49, 6.0, 16.7], [-3.39, 2.0, 16.8], [-2.79, 0.0, 17.03], [-2.79, 4.0, 17.03], [-2.18, 6.0, 17.26], [-0.08, 2.0, 17.36], [-4.47, 4.46, 18.18], [-4.47, 7.55, 18.18], [-1.69, 3.54, 18.77], [-1.69, 0.46, 18.77], [-2.87, 6.0, 19.6], [-4.96, 2.0, 19.69], [-5.57, 0.0, 19.93], [-5.57, 4.0, 19.93], [-0.61, 6.0, 20.16], [-2.7, 2.0, 20.25], [-3.89, 4.46, 21.08], [-3.89, 7.55, 21.08], [-1.1, 3.58, 21.69], [-1.11, 0.44, 21.67], [-5.56, 6.02, 22.51], [-3.29, 2.01, 22.67], [-2.77, 8.0, 22.86], [-2.78, 4.02, 22.83], [-2.18, 6.01, 23.07], [-0.12, 2.0, 23.15], [-4.45, 4.47, 23.98], [-4.43, 7.52, 24.0], [-1.65, 3.61, 24.74], [-1.66, 0.52, 24.64], [-2.71, 5.92, 25.46], [-5.0, 2.0, 25.43], [-5.44, 7.93, 25.68], [-5.51, 4.09, 25.65], [-0.35, 6.01, 25.7], [-2.83, 2.09, 26.2], [-3.89, 4.29, 26.76], [-3.64, 7.73, 26.72], [-7.52, 3.89, 7.4], [-7.52, 0.12, 7.4], [-8.28, 6.01, 8.08], [-10.66, 2.0, 8.01], [-0.17, 0.1, 8.35], [-0.17, 3.91, 8.34], [-5.93, 6.0, 8.36], [-8.39, 2.01, 8.47], [-9.53, 4.39, 9.47], [-9.53, 7.61, 9.47], [-6.67, 3.61, 10.08], [-6.67, 0.39, 10.08], [-11.05, 6.0, 10.87], [-8.92, 2.0, 10.98], [-8.4, 0.02, 11.19], [-8.4, 3.99, 11.19], [-7.83, 6.0, 11.33], [-5.65, 2.0, 11.53], [-10.04, 4.46, 12.39], [-10.04, 7.55, 12.39], [-7.26, 3.54, 12.98], [-7.26, 0.46, 12.98], [-8.44, 6.0, 13.8], [-10.54, 2.0, 13.9], [0.0, 0.0, 14.13], [0.0, 4.0, 14.13], [-6.18, 6.0, 14.36], [-8.27, 2.0, 14.46], [-9.46, 4.46, 15.28], [-9.46, 7.55, 15.28], [-6.67, 3.54, 15.87], [-6.67, 0.46, 15.87], [-11.06, 6.0, 16.7], [-8.96, 2.0, 16.8], [-8.36, 0.0, 17.03], [-8.36, 4.0, 17.03], [-7.75, 6.0, 17.26], [-5.66, 2.0, 17.36], [-10.04, 4.46, 18.18], [-10.04, 7.55, 18.18], [-7.26, 3.54, 18.77], [-7.26, 0.46, 18.77], [-8.44, 6.0, 19.6], [-10.54, 2.0, 19.69], [0.0, 0.0, 19.93], [0.0, 4.0, 19.93], [-6.18, 6.0, 20.16], [-8.27, 2.0, 20.25], [-9.46, 4.46, 21.08], [-9.46, 7.55, 21.08], [-6.68, 3.6, 21.67], [-6.68, 0.39, 21.67], [-11.03, 5.99, 22.56], [-8.91, 2.0, 22.62], [-8.38, 0.02, 22.83], [-8.36, 3.97, 22.86], [-7.92, 6.0, 23.07], [-5.64, 1.99, 23.11], [-10.04, 4.18, 24.1], [-10.18, 7.8, 23.85], [-7.2, 3.54, 24.56], [-7.14, 0.4, 24.55], [-8.41, 6.04, 25.44], [-11.01, 2.03, 26.44], [-11.1, 7.96, 25.73], [-11.02, 4.07, 25.88], [-6.18, 6.02, 26.02], [-8.27, 1.94, 26.13], [-9.02, 4.18, 26.89], [-9.22, 7.95, 26.3], [-7.38, 0.47, 48.52], [-8.27, 5.76, 48.35], [-5.56, 5.87, 48.6], [-7.36, 4.45, 46.34], [-8.29, 1.8, 46.35], [-9.24, 7.15, 46.36], [-7.37, 0.46, 44.15], [-8.3, 5.83, 44.15], [-5.52, 5.81, 44.15], [-7.37, 4.46, 41.95], [-8.3, 1.83, 41.95], [-9.24, 7.14, 41.95], [-7.37, 0.46, 39.75], [-8.3, 5.83, 39.76], [-5.52, 5.81, 39.75], [-7.37, 4.46, 37.56], [-8.3, 1.83, 37.56], [-9.24, 7.14, 37.56], [-7.37, 0.46, 35.36], [-8.3, 5.83, 35.36], [-5.52, 5.81, 35.36], [-7.34, 4.44, 33.19], [-8.3, 1.84, 33.21], [-9.22, 7.13, 33.22], [-7.33, 0.41, 31.06], [-8.31, 5.79, 31.02], [-5.55, 5.72, 30.85], [-7.69, 4.5, 28.68], [-8.3, 1.76, 29.09], [-9.27, 7.25, 28.91], [-3.67, 3.14, 48.52], [-4.56, 0.43, 48.35], [-1.84, 0.53, 48.6], [-3.65, 7.11, 46.34], [-4.57, 4.47, 46.35], [-5.52, 1.81, 46.36], [-3.66, 3.13, 44.15], [-4.59, 0.49, 44.15], [-1.81, 0.47, 44.15], [-3.66, 7.13, 41.95], [-4.59, 4.49, 41.95], [-5.52, 1.8, 41.95], [-3.66, 3.13, 39.75], [-4.59, 0.49, 39.76], [-1.81, 0.47, 39.75], [-3.66, 7.13, 37.56], [-4.59, 4.49, 37.56], [-5.52, 1.8, 37.56], [-3.66, 3.13, 35.36], [-4.59, 0.49, 35.36], [-1.81, 0.47, 35.36], [-3.67, 7.12, 33.13], [-4.58, 4.48, 33.13], [-5.49, 1.81, 33.17], [-3.67, 3.14, 30.87], [-4.57, 0.53, 30.96], [-1.81, 0.54, 30.93], [-3.66, 7.14, 28.77], [-4.53, 4.46, 28.62], [-5.71, 1.84, 28.73], [-11.1, 5.81, 48.52], [-0.84, 3.1, 48.35], [-9.27, 3.2, 48.6], [-11.08, 1.78, 46.34], [-0.86, 7.14, 46.35], [-1.81, 4.48, 46.36], [-11.08, 5.79, 44.15], [-0.88, 3.16, 44.15], [-9.24, 3.14, 44.15], [-11.08, 1.79, 41.95], [-0.88, 7.16, 41.95], [-1.81, 4.47, 41.95], [-11.08, 5.79, 39.75], [-0.88, 3.16, 39.76], [-9.24, 3.14, 39.75], [-11.08, 1.79, 37.56], [-0.88, 7.16, 37.56], [-1.81, 4.47, 37.56], [-11.08, 5.79, 35.36], [-0.88, 3.16, 35.36], [-9.24, 3.14, 35.36], [-11.09, 1.78, 33.19], [-0.91, 7.18, 33.2], [-1.83, 4.45, 33.16], [-11.07, 5.81, 31.06], [-0.86, 3.17, 31.0], [-9.27, 3.17, 31.04], [-11.02, 1.88, 28.71], [-0.8, 7.2, 28.99], [-1.65, 4.57, 28.81]], "relaxed_positions_A": [[-1.95, 3.89, 7.4], [-1.95, 0.12, 7.4], [-2.71, 6.01, 8.08], [-5.09, 2.0, 8.01], [-5.74, 0.1, 8.35], [-5.74, 3.91, 8.34], [-0.36, 6.0, 8.36], [-2.82, 2.01, 8.47], [-3.96, 4.39, 9.47], [-3.96, 7.61, 9.47], [-1.1, 3.61, 10.08], [-1.1, 0.39, 10.08], [-5.48, 6.0, 10.87], [-3.35, 2.0, 10.98], [-2.82, 0.02, 11.19], [-2.82, 3.99, 11.19], [-2.25, 6.0, 11.33], [-0.08, 2.0, 11.53], [-4.47, 4.46, 12.39], [-4.47, 7.55, 12.39], [-1.69, 3.54, 12.98], [-1.69, 0.46, 12.98], [-2.87, 6.0, 13.8], [-4.96, 2.0, 13.9], [-5.57, 0.0, 14.13], [-5.57, 4.0, 14.13], [-0.61, 6.0, 14.36], [-2.7, 2.0, 14.46], [-3.89, 4.46, 15.28], [-3.89, 7.55, 15.28], [-1.1, 3.54, 15.87], [-1.1, 0.46, 15.87], [-5.49, 6.0, 16.7], [-3.39, 2.0, 16.8], [-2.79, 0.0, 17.03], [-2.79, 4.0, 17.03], [-2.18, 6.0, 17.26], [-0.08, 2.0, 17.36], [-4.47, 4.46, 18.18], [-4.47, 7.55, 18.18], [-1.69, 3.54, 18.77], [-1.69, 0.46, 18.77], [-2.87, 6.0, 19.6], [-4.96, 2.0, 19.69], [-5.57, 0.0, 19.93], [-5.57, 4.0, 19.93], [-0.61, 6.0, 20.16], [-2.7, 2.0, 20.25], [-3.89, 4.46, 21.08], [-3.89, 7.55, 21.08], [-1.1, 3.55, 21.68], [-1.13, 0.51, 21.64], [-5.54, 6.03, 22.47], [-3.36, 2.02, 22.59], [-2.76, 8.02, 22.83], [-2.78, 4.01, 22.81], [-2.13, 6.01, 23.02], [-0.15, 2.02, 23.18], [-4.47, 4.51, 23.91], [-4.44, 7.5, 23.95], [-1.64, 3.6, 24.67], [-1.66, 0.57, 24.59], [-2.72, 5.95, 25.33], [-4.92, 2.01, 25.36], [-5.43, 7.94, 25.66], [-5.49, 4.1, 25.62], [-0.43, 6.02, 25.74], [-2.8, 2.11, 26.15], [-3.82, 4.35, 26.62], [-3.63, 7.71, 26.64], [-7.52, 3.89, 7.4], [-7.52, 0.12, 7.4], [-8.28, 6.01, 8.08], [-10.66, 2.0, 8.01], [-0.17, 0.1, 8.35], [-0.17, 3.91, 8.34], [-5.93, 6.0, 8.36], [-8.39, 2.01, 8.47], [-9.53, 4.39, 9.47], [-9.53, 7.61, 9.47], [-6.67, 3.61, 10.08], [-6.67, 0.39, 10.08], [-11.05, 6.0, 10.87], [-8.92, 2.0, 10.98], [-8.4, 0.02, 11.19], [-8.4, 3.99, 11.19], [-7.83, 6.0, 11.33], [-5.65, 2.0, 11.53], [-10.04, 4.46, 12.39], [-10.04, 7.55, 12.39], [-7.26, 3.54, 12.98], [-7.26, 0.46, 12.98], [-8.44, 6.0, 13.8], [-10.54, 2.0, 13.9], [0.0, 0.0, 14.13], [0.0, 4.0, 14.13], [-6.18, 6.0, 14.36], [-8.27, 2.0, 14.46], [-9.46, 4.46, 15.28], [-9.46, 7.55, 15.28], [-6.67, 3.54, 15.87], [-6.67, 0.46, 15.87], [-11.06, 6.0, 16.7], [-8.96, 2.0, 16.8], [-8.36, 0.0, 17.03], [-8.36, 4.0, 17.03], [-7.75, 6.0, 17.26], [-5.66, 2.0, 17.36], [-10.04, 4.46, 18.18], [-10.04, 7.55, 18.18], [-7.26, 3.54, 18.77], [-7.26, 0.46, 18.77], [-8.44, 6.0, 19.6], [-10.54, 2.0, 19.69], [0.0, 0.0, 19.93], [0.0, 4.0, 19.93], [-6.18, 6.0, 20.16], [-8.27, 2.0, 20.25], [-9.46, 4.46, 21.08], [-9.46, 7.55, 21.08], [-6.69, 3.56, 21.66], [-6.7, 0.44, 21.65], [-11.01, 5.98, 22.49], [-8.98, 2.01, 22.6], [-8.38, 0.04, 22.83], [-8.35, 3.96, 22.85], [-7.85, 6.01, 23.06], [-5.65, 2.0, 23.13], [-10.05, 4.28, 24.05], [-10.21, 7.75, 23.8], [-7.2, 3.49, 24.53], [-7.12, 0.48, 24.51], [-8.4, 6.02, 25.38], [-10.93, 2.03, 26.3], [-11.09, 7.95, 25.67], [-11.02, 4.1, 25.86], [-6.22, 6.02, 25.99], [-8.3, 1.96, 26.06], [-9.02, 4.19, 26.8], [-9.21, 7.93, 26.21], [-7.39, 0.42, 48.43], [-8.28, 5.71, 48.25], [-5.56, 5.82, 48.5], [-7.37, 4.4, 46.24], [-8.3, 1.75, 46.25], [-9.25, 7.1, 46.26], [-7.38, 0.41, 44.05], [-8.31, 5.78, 44.05], [-5.53, 5.76, 44.05], [-7.38, 4.41, 41.85], [-8.31, 1.78, 41.85], [-9.24, 7.09, 41.85], [-7.38, 0.41, 39.66], [-8.31, 5.78, 39.66], [-5.53, 5.76, 39.66], [-7.38, 4.41, 37.46], [-8.31, 1.78, 37.46], [-9.24, 7.09, 37.46], [-7.38, 0.41, 35.26], [-8.31, 5.78, 35.26], [-5.53, 5.76, 35.26], [-7.35, 4.4, 33.09], [-8.3, 1.79, 33.1], [-9.24, 7.09, 33.11], [-7.31, 0.34, 30.96], [-8.3, 5.72, 30.95], [-5.54, 5.67, 30.76], [-7.65, 4.52, 28.58], [-8.32, 1.74, 29.06], [-9.3, 7.21, 28.9], [-3.68, 3.09, 48.43], [-4.56, 0.38, 48.25], [-1.85, 0.48, 48.5], [-3.66, 7.06, 46.24], [-4.58, 4.42, 46.25], [-5.53, 1.76, 46.26], [-3.66, 3.08, 44.05], [-4.6, 0.44, 44.05], [-1.82, 0.42, 44.05], [-3.66, 7.08, 41.85], [-4.6, 4.44, 41.85], [-5.53, 1.75, 41.85], [-3.66, 3.08, 39.66], [-4.6, 0.44, 39.66], [-1.82, 0.42, 39.66], [-3.66, 7.08, 37.46], [-4.6, 4.44, 37.46], [-5.53, 1.75, 37.46], [-3.66, 3.08, 35.26], [-4.6, 0.44, 35.26], [-1.82, 0.42, 35.26], [-3.67, 7.06, 33.03], [-4.59, 4.42, 33.04], [-5.5, 1.76, 33.07], [-3.69, 3.05, 30.78], [-4.55, 0.4, 30.9], [-1.81, 0.48, 30.84], [-3.61, 7.05, 28.67], [-4.54, 4.35, 28.54], [-5.75, 1.81, 28.57], [-11.1, 5.76, 48.43], [-0.85, 3.05, 48.25], [-9.28, 3.15, 48.5], [-11.09, 1.73, 46.24], [-0.87, 7.09, 46.25], [-1.82, 4.43, 46.26], [-11.09, 5.74, 44.05], [-0.88, 3.11, 44.05], [-9.24, 3.09, 44.05], [-11.09, 1.74, 41.85], [-0.88, 7.11, 41.85], [-1.82, 4.42, 41.85], [-11.09, 5.74, 39.66], [-0.88, 3.11, 39.66], [-9.24, 3.09, 39.66], [-11.09, 1.74, 37.46], [-0.88, 7.11, 37.46], [-1.82, 4.42, 37.46], [-11.09, 5.74, 35.26], [-0.88, 3.11, 35.26], [-9.24, 3.09, 35.26], [-11.09, 1.73, 33.09], [-0.9, 7.14, 33.11], [-1.84, 4.39, 33.07], [-11.1, 5.72, 30.97], [-0.88, 3.08, 30.93], [-9.28, 3.14, 30.94], [-11.02, 1.82, 28.63], [-0.76, 7.18, 28.88], [-1.68, 4.42, 28.74]], "largest_force_eV_per_A": 0.062}, "notes_on_the_results": {"warnings": ["In the slab of YNiSb, the elements' potentials have shifted from the bulk's by amounts that differ by 0.29 eV, and their mean places its edges."]}, "run_times": ["structure search with the learned potential PET-MAD and D3 (230 atoms): 501 s on 16 vCPUs (AMD EPYC).", "r²SCAN+rVV10 potentials and edges of a bulk crystal in our DFT code, 2 runs (3 to 20 atoms): 7 to 8 s each on 16 vCPUs (AMD EPYC, Intel Xeon).", "HSE06 band edges of a bulk crystal in our DFT code (20 atoms): 75 s on 60 vCPUs (AMD EPYC).", "HSE06 band edges of a bulk crystal in our DFT code (3 atoms): 7 s on 16 vCPUs (AMD EPYC).", "r²SCAN+rVV10 relaxation of a slab in our DFT code, 3 runs (90 to 230 atoms): 118 to 821 s each on 16 vCPUs (AMD EPYC, Intel Xeon).", "r²SCAN+rVV10 single point of a slab in our DFT code, 3 runs (90 to 230 atoms): 177 to 813 s each on 16 vCPUs (Intel Xeon)."]}